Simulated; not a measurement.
{"formula": "Sn3O4", "space_group": "P4_2/mbc", "property": "lattice thermal conductivity", "of": {"temperature_K": 600}, "method": {"name": "the phonons' Boltzmann equation with three-phonon, four-phonon and isotope scattering, and wave-like tunnelling between branches, on forces from r²SCAN", "program": "The DFT code, phono3py 4.13 and FourPhonon 1.3, with our own scripts for the force constants", "known_error": "In our test of r²SCAN near 300 K on 44 crystals that are bonded in three dimensions, it lay typically 13% above single crystals' measured values and 50% above polycrystals', and one in ten was off by a factor of 2."}, "notes": ["The conductivity is a mean over directions, for the perfect lattice as it is at 0 K, whether or not that survives to this temperature.", "The force constants were fitted to the forces in 50 randomly displaced supercells, with Born charges found by perturbation theory with r²SCAN.", "The strongest bonds set the cubic forces' share, which says little of a loosely held atom.", "The carriers' medians are weighted by the heat that each mode carries, and that of the free path needn't be the product of the other two. These medians follow whichever modes still carry the heat, so more scattering can raise them.", "Branches are counted from the lowest at each wavevector.", "The phonons' mesh has 225 wavevectors, and a listed mode's share of the heat is that of all its equivalent wavevectors together. The modes nearest Γ also stand for the longer waves that the mesh misses, so their shares, and those of the lowest frequencies, depend on the mesh.", "Tunnelling between branches is in the conductivity, and is left out of the shares of the heat and of the medians.", "The grains' walls are taken to scatter every phonon. The values by axis within one grain have the bulk crystal's tunnelling.", "An element's sites are numbered in the order in which the structure lists them.", "Wavevectors q are in the reciprocal axes of the conventional cell.", "The values leave out spin–orbit coupling.", "The remaining notes are on the crystal's structure and ground state.", "The gap in r²SCAN is typically 20 to 30% too narrow, by our tests."], "values": {"conductivity_W_per_m_K": 3.4, "conductivity_by_axis_W_per_m_K": {"a": 2.6, "b": 2.6, "c": 5.1}, "isotopically_pure_conductivity_W_per_m_K": 3.5, "conductivity_in_100_nm_grains_W_per_m_K": 2.4, "conductivity_by_axis_within_one_100_nm_grain_W_per_m_K": {"a": 1.8, "b": 1.8, "c": 3.5}, "frequency_below_which_heat_is_carried_in_100_nm_grains_cm-1": {"50%": 45, "90%": 232}, "percent_of_heat_by_the_lowest_three_branches_in_100_nm_grains": 57, "lattice_thermal_diffusivity_mm2_per_s": 1.5, "isochoric_heat_capacity_MJ_per_m3_K": 2.34, "heat_carriers": {"median_free_path_nm": 40, "median_speed_km_per_s": 2.2, "median_lifetime_ps": 14, "percent_of_heat_capacity_that_carries_half_the_heat": 0.7}, "frequency_below_which_heat_is_carried_cm-1": {"50%": 36, "90%": 180}, "percent_of_heat_by_frequency_cm-1": {"0 to 50": 70, "50 to 100": 12, "100 to 150": 5, "150 to 200": 4, "200 to 250": 2, "250 to 300": 3, "over 300": 3}, "percent_of_heat_by_branch": {"1": 25, "2": 23, "3": 22, "4": 3, "5": 1, "6": 1, "7 to 84": 24}, "modes_that_carry_the_most_heat": [{"branch": 3, "at": "q = (1/5, 0, 1/9)", "equivalent_wavevectors": 8, "frequency_cm-1": 37, "speed_km_per_s": 3.8, "lifetime_ps": 25, "percent_of_heat": 5.9}, {"branch": 3, "at": "q = (0, 0, 1/9)", "equivalent_wavevectors": 2, "frequency_cm-1": 30, "speed_km_per_s": 4.7, "lifetime_ps": 70, "percent_of_heat": 5.7}, {"branch": 1, "at": "q = (1/5, 0, 1/9)", "equivalent_wavevectors": 8, "frequency_cm-1": 23, "speed_km_per_s": 2.2, "lifetime_ps": 50, "percent_of_heat": 4.2}, {"branch": 3, "at": "q = (1/5, 0, 0)", "equivalent_wavevectors": 4, "frequency_cm-1": 26, "speed_km_per_s": 3.3, "lifetime_ps": 35, "percent_of_heat": 4.1}, {"branch": 2, "at": "q = (1/5, 0, 0)", "equivalent_wavevectors": 4, "frequency_cm-1": 21, "speed_km_per_s": 2.6, "lifetime_ps": 46, "percent_of_heat": 3.3}, {"branch": 2, "at": "q = (1/5, 0, 1/9)", "equivalent_wavevectors": 8, "frequency_cm-1": 23, "speed_km_per_s": 2.4, "lifetime_ps": 35, "percent_of_heat": 3.2}, {"branch": 2, "at": "q = (1/5, 1/5, 1/9)", "equivalent_wavevectors": 8, "frequency_cm-1": 32, "speed_km_per_s": 2.7, "lifetime_ps": 30, "percent_of_heat": 3.2}, {"branch": 1, "at": "q = (1/5, 0, 0)", "equivalent_wavevectors": 4, "frequency_cm-1": 16, "speed_km_per_s": 2.0, "lifetime_ps": 70, "percent_of_heat": 2.9}], "heat_capacity_weighted_anharmonic_linewidth_percent_of_frequency": 3.9, "cubic_forces_at_classical_thermal_displacements_percent_of_harmonic": 24, "four_phonon_percent_of_heat_carrying_phonons_scattering": 13, "tunnelling_percent_of_conductivity": 12}, "structure": {"cell": {"a": 8.678, "c": 6.222}, "sites": [["Sn", "4d", 0, 0.5, 0.25], ["Sn", "8h", 0.1482, 0.1657, 0], ["O", "8g", 0.3314, 0.8314, 0.25], ["O", "8h", 0.1002, 0.6246, 0]], "relaxed_in": "r²SCAN", "starting_structure": "a guess, made by putting other elements into another crystal's structure, and relaxing or resizing it with learned potentials"}, "ground_state": {"method": "r²SCAN", "program": "dft", "energy_above_hull_meV_per_atom": 38, "magnetic_order": "none"}, "notes_on_the_results": {"notes": ["The conductivity would be 13% higher without four-phonon scattering, and 1% lower in the relaxation-time approximation.", "Our own correction for the longest sound waves, which phono3py's mesh samples poorly, gives 13% of the conductivity.", "Tunnelling isn't calculated again for the mean values without four-phonon scattering, with one isotope of each element and in grains, but is held at 0.40 W/(m K).", "By the fitted force constants, the lowest optical mode at Γ is 53 cm⁻¹, moving the atoms mostly along c, with 90% of its kinetic energy on Sn (83% on Sn2); and the lowest mode of the waves that double the cell, at M, is 18 cm⁻¹, moving the atoms mostly perpendicular to c, with 86% of its kinetic energy on Sn (50% on Sn2 and 36% on Sn1) and 14% on O. Under 40 cm⁻¹ the fit can be off by tens of cm⁻¹, and can hide a weak instability.", "A separate calculation of its harmonic spectrum, by frozen waves, found no imaginary mode at its own wavevectors."]}, "run_times": {"this_property": ["Drawing of randomly displaced supercells: 2 s on 4 vCPUs (Intel Xeon).", "r²SCAN single point, 54 runs: from 18 s (84 atoms, 6 k-points) to 79 s (140 atoms, 9 k-points) on 16 vCPUs (AMD EPYC), summing to 29 min.", "r²SCAN DFPT permittivity and Born charges with their ground state (28 atoms, 45 k-points, further k-points of its own for the field's response): 41 s on 16 vCPUs (AMD EPYC).", "phono3py and FourPhonon, phonon Boltzmann transport with three-phonon scattering and randomly sampled four-phonon processes, after a fit of force constants to given forces (28 atoms, 225 three-phonon q-points): 3.4 min on 16 vCPUs (Intel Xeon).", "Together these used 8.8 vCPU-hours."]}}